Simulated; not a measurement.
{"series": "N₂ molecules in amorphous In–Zn oxide (In:Zn = 1:3)", "what_changes": "the site", "about": "These values are gathered from the members' own records, and the series may have further members that aren't given here. A pair of members is compared in the methods that have both. The methods disagree on it if two put it in opposite orders, each by more than any stated margin, and it's otherwise too close to tell if one is within that margin. Signs are counted likewise. A percentage is null where the mean size is within the margin. Agreement between methods doesn't show that they're right.", "quantities": [{"quantity": "the barrier of the lowest hop found at charge 0 (N₂ moves to another place), in eV", "methods_and_checks": ["Plane-wave PAW DFT in our DFT code, in periodic amorphous cells of about 72 metal atoms that a learned potential quenched and r²SCAN relaxed. r²SCAN found the structures, and the hybrids are single points there. DD-PBE0 has 1/ε∞ of exact exchange, and HISS is a double range-separated hybrid. Each site is an O that was chosen beside its cell's widest void. \"HSE06, relaxed\" is no single point, but has each structure converged again in HSE06. At each charge DFT relaxed starting structures about the site. Where a first round of those gave a form of the wanted sort, with an even number of electrons, a learned potential proposed more. The lowest form of that sort was taken, which needn't be the lowest in the cell. Where hops were searched, it then settled, step by step, into any lower minimum that it reaches with its charge kept, either over less than 0.2 eV or, if that minimum is no hop away, by a way no higher than its lowest hop. The film wasn't annealed about it. Only whole, neutral N₂ was searched. The first starts lay within about 3.5 Å of the chosen O, and were followed wherever they relaxed to. No dispersion correction was added, which would lower a molecule's energy in the film. Its turning and rattling are treated as harmonic vibrations, which is crude in a wide void. A hop moves the defect by over 1.5 Å, or changes which anions are bonded to each other. It keeps its charge all the way, and in r²SCAN has a barrier back of at least 0.15 eV. Ways on which the charge leaves for a band weren't aimed at, and don't count. A hop may only cross the void that it's in, and leaving that can take several times as much, so the lowest doesn't show how mobile it is. It starts beside its cell's widest void, so the barriers to leaving that are probably higher than those between narrower places. A hop's barrier is r²SCAN's highest saddle over the start, with no zero-point energy or correction for images. Where it has several, those within 0.1 eV of that one were tested too, and some lower ones, as where its prefactor is large. Its rate adds the waiting time over any of them that lengthens the wait by a quarter or more in some method. An untested one may still be the slowest. A rate is along that one way, and counts no time in any minimum but the start. A hop's end may fall further. A single hop may be undone, so these aren't the activation energies of diffusion. A hop is a site's lowest of its sort in r²SCAN, even where the defect would sooner ionise. A site has no value where none of that sort was converged, and may have none where its search suggests a lower one, so those that have one needn't be typical. Nor has it one in a method in which the hop is shallow, with a filled level at its start or a counted saddle over the conduction edge or within 0.3 eV of it. Of a site's hops that end with the same sort of bonds among anions, only the lowest counts, and none does where a lower way was left unjoined. At 14 sites of seven such defects in two compositions, r²SCAN's search was repeated with about twice the starts and paths. Two, of F and Cl in an O's place, found lower starts and hadn't ended. Of the others' 14 lowest barriers, eight stayed within 0.05 eV, and six fell, by 3 to 23%, so a lower hop is often missed. Converged again in cells four times as large, in r²SCAN at the lower cutoff, 13 barriers moved by 0.06 eV (root mean square; 4% of their mean), and one of them by about 20%. Another, which moves 26 atoms, didn't converge there. At the same structures, 94 r²SCAN barriers, none of them O₂'s, differed in VASP by 0.05 eV (root mean square; 4% of their mean), and the oxide ion's by 9%. Against the RPA at the same structures, 131 barriers of F, Cl, N₂ and the oxide ion differed by 8% in r²SCAN, 4% in HSE06, 5% in DD-PBE0 and 14% in HISS (root mean squares, over their mean of 1.3 eV). These defects' prefactors weren't tested, and nor was the harmonic approximation. We know of no measured barrier or rate that is surely this defect's, so these values are unchecked."], "members": [{"member": "cell 1, site 149", "r²SCAN": 1.29, "HSE06": 1.33, "DD-PBE0": 1.33, "HISS": 1.46, "HSE06, relaxed": 1.33}, {"member": "cell 4, site 146", "note": "It starts from a lower form than the first search's, into which it settled.", "r²SCAN": 1.13, "HSE06": 1.06, "DD-PBE0": 1.07, "HISS": 1.08, "HSE06, relaxed": 1.06}, {"member": "cell 5, site 95", "note": "It starts from a lower form than the first search's, into which it settled.", "r²SCAN": 1.1, "HSE06": 1.22, "DD-PBE0": 1.22, "HISS": 1.34, "HSE06, relaxed": 1.21}, {"member": "cell 6, site 120", "r²SCAN": 1.1, "HSE06": 1.09, "DD-PBE0": 1.09, "HISS": 1.03, "HSE06, relaxed": 1.08}, {"member": "cell 7, site 84", "r²SCAN": 1.88, "HSE06": 1.95, "DD-PBE0": 1.95, "HISS": 2.03, "HSE06, relaxed": 1.94}], "agreement": {"margin": 0.05, "all methods": {"on_each_member's_sign": {"agree": 5, "disagree": 0}, "on_each_pair's_order": {"agree": 7, "disagree": 0, "too_close_to_tell": 3}}, "HSE06 against r²SCAN": {"on_each_member's_sign": {"agree": 5, "disagree": 0}, "on_each_pair's_order": {"agree": 7, "disagree": 0, "too_close_to_tell": 3}, "mean_difference": 0.03, "mean_absolute_difference_as_percent_of_the_mean_size": 4.8, "mean_absolute_difference_in_changes_between_members_as_percent_of_their_mean_size": 26.3}, "DD-PBE0 against r²SCAN": {"on_each_member's_sign": {"agree": 5, "disagree": 0}, "on_each_pair's_order": {"agree": 7, "disagree": 0, "too_close_to_tell": 3}, "mean_difference": 0.032, "mean_absolute_difference_as_percent_of_the_mean_size": 4.6, "mean_absolute_difference_in_changes_between_members_as_percent_of_their_mean_size": 25.1}, "HISS against r²SCAN": {"on_each_member's_sign": {"agree": 5, "disagree": 0}, "on_each_pair's_order": {"agree": 7, "disagree": 0, "too_close_to_tell": 3}, "mean_difference": 0.088, "mean_absolute_difference_as_percent_of_the_mean_size": 10.5, "mean_absolute_difference_in_changes_between_members_as_percent_of_their_mean_size": 48.0}, "HSE06, relaxed against r²SCAN": {"on_each_member's_sign": {"agree": 5, "disagree": 0}, "on_each_pair's_order": {"agree": 7, "disagree": 0, "too_close_to_tell": 3}, "mean_difference": 0.024, "mean_absolute_difference_as_percent_of_the_mean_size": 4.6, "mean_absolute_difference_in_changes_between_members_as_percent_of_their_mean_size": 25.1}}}, {"quantity": "the formation energy at charge 0, in eV", "methods_and_checks": ["Plane-wave PAW DFT in our DFT code, in periodic amorphous cells of about 72 metal atoms that a learned potential quenched and r²SCAN relaxed. r²SCAN found the structures, and the hybrids are single points there. DD-PBE0 has 1/ε∞ of exact exchange, and HISS is a double range-separated hybrid. Each site is an O that was chosen beside its cell's widest void. \"HSE06, relaxed\" is no single point, but has each structure converged again in HSE06. At each charge DFT relaxed starting structures about the site. Where a first round of those gave a form of the wanted sort, with an even number of electrons, a learned potential proposed more. The lowest form of that sort was taken, which needn't be the lowest in the cell. Where hops were searched, it then settled, step by step, into any lower minimum that it reaches with its charge kept, either over less than 0.2 eV or, if that minimum is no hop away, by a way no higher than its lowest hop. The film wasn't annealed about it. Only whole, neutral N₂ was searched. The first starts lay within about 3.5 Å of the chosen O, and were followed wherever they relaxed to. No dispersion correction was added, which would lower a molecule's energy in the film. Its turning and rattling are treated as harmonic vibrations, which is crude in a wide void. A formation energy counts from the free molecule at rest. A site that has no such form, as one that traps nothing, has no value. At 30 sites of ten such defects in three compositions, r²SCAN's search was repeated with up to twice the starts and other random shakes. Of their 55 forms, 51 kept their energy within 0.05 eV. The other four differed by 0.3 to 0.5 eV (20 to 35% of r²SCAN's mean gap), two each way, so a search can miss a lower form. In cells four times as large, relaxed again in r²SCAN at the lower cutoff and with no new search, 55 formation energies moved by 0.13 eV, and 39 levels by 0.12 (root mean squares; both about 9% of that gap). Those of charged added O, of two holes and of two trapped electrons moved by up to 0.5. At the same structures, 16 r²SCAN levels differed in VASP by 0.04 eV, and 47 formation energies by 0.08 (root mean squares; 3 and 6% of that gap). No energy or level of this defect in an amorphous film was compared with a measurement, so those and their trends with composition are unchecked."], "members": [{"member": "cell 1, site 149", "r²SCAN": 1.45, "HSE06": 1.89, "DD-PBE0": 1.86, "HISS": 1.61, "HSE06, relaxed": 1.89}, {"member": "cell 2, site 117", "r²SCAN": 2.43, "HSE06": 2.86, "DD-PBE0": 2.84, "HISS": 2.6, "HSE06, relaxed": 2.86}, {"member": "cell 3, site 72", "r²SCAN": 1.53, "HSE06": 1.99, "DD-PBE0": 1.97, "HISS": 1.94, "HSE06, relaxed": 1.99}, {"member": "cell 4, site 146", "note": "A form of it settled lower while its hops were searched.", "r²SCAN": 1.28, "HSE06": 1.88, "DD-PBE0": 1.86, "HISS": 1.82, "HSE06, relaxed": 1.88}, {"member": "cell 5, site 95", "note": "A form of it settled lower while its hops were searched.", "r²SCAN": 1.08, "HSE06": 1.48, "DD-PBE0": 1.46, "HISS": 1.23, "HSE06, relaxed": 1.48}, {"member": "cell 6, site 120", "r²SCAN": 1.28, "HSE06": 1.72, "DD-PBE0": 1.7, "HISS": 1.59, "HSE06, relaxed": 1.72}, {"member": "cell 7, site 84", "r²SCAN": 1.03, "HSE06": 1.43, "DD-PBE0": 1.41, "HISS": 1.23, "HSE06, relaxed": 1.43}], "agreement": {"margin": 0.05, "all methods": {"on_each_member's_sign": {"agree": 7, "disagree": 0}, "on_each_pair's_order": {"agree": 17, "disagree": 1, "too_close_to_tell": 3}}, "HSE06 against r²SCAN": {"on_each_member's_sign": {"agree": 7, "disagree": 0}, "on_each_pair's_order": {"agree": 18, "disagree": 0, "too_close_to_tell": 3}, "mean_difference": 0.453, "mean_absolute_difference_as_percent_of_the_mean_size": 31.4, "mean_absolute_difference_in_changes_between_members_as_percent_of_their_mean_size": 13.9}, "DD-PBE0 against r²SCAN": {"on_each_member's_sign": {"agree": 7, "disagree": 0}, "on_each_pair's_order": {"agree": 18, "disagree": 0, "too_close_to_tell": 3}, "mean_difference": 0.431, "mean_absolute_difference_as_percent_of_the_mean_size": 30.0, "mean_absolute_difference_in_changes_between_members_as_percent_of_their_mean_size": 13.9}, "HISS against r²SCAN": {"on_each_member's_sign": {"agree": 7, "disagree": 0}, "on_each_pair's_order": {"agree": 17, "disagree": 1, "too_close_to_tell": 3}, "mean_difference": 0.277, "mean_absolute_difference_as_percent_of_the_mean_size": 19.2, "mean_absolute_difference_in_changes_between_members_as_percent_of_their_mean_size": 34.3}, "HSE06, relaxed against r²SCAN": {"on_each_member's_sign": {"agree": 7, "disagree": 0}, "on_each_pair's_order": {"agree": 18, "disagree": 0, "too_close_to_tell": 3}, "mean_difference": 0.453, "mean_absolute_difference_as_percent_of_the_mean_size": 31.4, "mean_absolute_difference_in_changes_between_members_as_percent_of_their_mean_size": 13.9}}}]}